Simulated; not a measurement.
{"formula": "Mg3Zr2Pt2", "space_group": "R-3m", "property": "plasma frequency and Fermi velocity", "method": {"name": "r²SCAN", "program": "The DFT code and BoltzTraP2 26.3.1", "known_error": "In our tests on 28 metals, its plasma frequencies missed the measured ones by 13% in the median and were mostly too high, most of all in the magnets Fe and FeSn, at 1.7 and 2.6 times the measured."}, "notes": ["BoltzTraP2 interpolated the bands from 3322 irreducible k-points. The sums over the Fermi surface are at 300 K, without spin–orbit coupling. The plasma frequency is Drude's, unscreened. All electrons are taken to have one mean free path λ, which isn't calculated. Correlations that make electrons heavier are left out."], "structure": {"cell": {"a": 4.732, "c": 21.387}, "sites": [["Mg", "3a", 0, 0, 0], ["Mg", "6c", 0, 0, 0.137], ["Zr", "6c", 0, 0, 0.3907], ["Pt", "6c", 0, 0, 0.2627]], "relaxed_in": "r²SCAN", "starting_structure": "a guess, made by putting other elements into another crystal's structure, and relaxing or resizing it with learned potentials"}, "values": {"plasma_frequency_eV": 2.25, "rms_fermi_velocity_1e5_m_per_s": 2.85, "resistivity_times_mean_free_path_1e-16_ohm_m2": 31.0, "lowest_plasma_frequency_eV": 2.23, "highest_plasma_frequency_eV": 2.28, "resistivity_times_mean_free_path_along_best_axis_1e-16_ohm_m2": 29.1, "resistivity_times_mean_free_path_along_worst_axis_1e-16_ohm_m2": 32.1}, "ground_state": {"method": "r²SCAN", "program": "dft", "energy_above_hull_meV_per_atom": 5, "magnetic_order": "none"}, "notes_on_the_results": {"notes": ["The plasma frequency is 2.23 eV in the ab plane and 2.28 along c, with a root mean square of 2.25. On their own k-mesh, these sums have 0.47 states per eV and atom at the Fermi level.", "The resistivity times λ is 32.1 × 10⁻¹⁶ Ω m² in the ab plane and 29.1 along c, with a harmonic mean of 31.0."]}, "run_times": {"this_property": ["r²SCAN single point with band energies, 2 runs (7 atoms, 338 k-points): 12 s (bands at 72 k-points) and 16 s (bands at 168 k-points) on 4 vCPUs (AMD EPYC).", "r²SCAN single point with band energies, 8 runs (7 atoms, 338 k-points): from 10 s (bands at 320 k-points) to 24 s (bands at 1,661 k-points) on 16 vCPUs (AMD EPYC), summing to 2.0 min.", "BoltzTraP2, band interpolation and Boltzmann transport, 4 runs (7 atoms, 3 bands): from 3 s (72 irreducible k-points) to 12 s (1,175 irreducible k-points) on 4 vCPUs (AMD EPYC), summing to 22 s.", "BoltzTraP2, band interpolation and Boltzmann transport (7 atoms, 3 bands, 3,322 irreducible k-points): 74 s on 32 vCPUs (AMD EPYC).", "Together these used 74 vCPU-minutes."]}}